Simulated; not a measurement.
{"formula": "CmNbO4", "space_group": "P2/c", "property": "altermagnetism and spin splitting", "method": {"name": "r²SCAN", "program": "dft", "known_error": "Its classing of a given order agreed with a second analysis for all 137 antiferromagnets in our tests, so it is as sure as the calculated order and structure."}, "notes": ["The values leave out spin–orbit coupling.", "The remaining notes are on the crystal's structure and ground state.", "Nearly all the compounds of Cm from which the hull is built are copies of like elements' compounds, so a missing competing phase is likelier than usual.", "In a wide-gap oxide of Ti, V, Nb, Ta, Mo or W, the gap in r²SCAN is typically 0 to 15% below the measured edge of absorption, by our tests.", "With spin–orbit coupling a gap in r²SCAN is usually too narrow, so it needn't be nearer the real one than the gap without.", "r²SCAN can choose the wrong magnetic order, or give one to a crystal that really has none."], "structure": {"cell": {"a": 5.211, "b": 5.574, "c": 5.419, "beta": 95.84}, "sites": [["Cm", "2e", 0, 0.2398, 0.25], ["Nb", "2f", 0.5, 0.6963, 0.25], ["O", "4g", 0.258, 0.0886, 0.6045], ["O", "4g", 0.2701, 0.4391, 0.9819]], "relaxed_in": "r²SCAN", "starting_structure": "a guess, made by putting other elements into another crystal's structure, with its cell estimated from like compounds, by learned potentials and a fit to DFT's volumes"}, "values": {"is_altermagnet": false, "largest_spin_moment_within_a_sphere_μB": 6.44}, "ground_state": {"method": "r²SCAN", "program": "dft", "energy_above_hull_meV_per_atom": 0, "magnetic_order": "antiferromagnetic"}, "notes_on_the_results": {"notes": ["In the calculated order, spins are opposed in all of the Cm–Cm pairs at 3.81 Å and in all at 3.97 Å. The real crystal's pattern can be another.", "It isn't an altermagnet, since a translation takes one spin's atoms to the other's, which makes the two spins' bands the same at every k-point. None of the orders that were searched is one."]}}